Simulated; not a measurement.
{"title": "Li dissolved in Ti₂AlC", "series": ["Guests in Ti₂AlC, between the sites", "Guests in Ti₂AlC, on the Al site", "Guests in Ti₂AlC, on the Ti site", "Li in conducting carbides, between the sites", "Li in conducting carbides, on a metal's site"], "method": "Plane-wave PAW DFT in our DFT code, in a neutral periodic cell of the ideal crystal, of fixed size, at 0 K, with no zero-point energy or spin–orbit coupling. The learned potential PET-OMat-S 1.0 proposed starting structures, and gives none of the values. r²SCAN relaxed them with quicker settings: a 2×2×2 k-mesh, a smearing of 0.2 eV, coarser grids, larger cores for a host's late metals, and plane waves that fade out around 390 eV. r²SCAN's energies are single points at those structures, on a 6×6×5 mesh (interpolated from a coarser one) with that cutoff at 390 eV and a search for lower electronic and magnetic states, and are extrapolated from a smearing of 0.1 eV to none. PBEsol, RPBE and optB86b-vdW gave single points on the coarse mesh, with spin only where r²SCAN has moments and with those structures stretched to each one's own lattice, and take r²SCAN's correction for the mesh.", "definitions": "A solution energy is that of putting one guest atom in the crystal, and is positive where that costs energy. The guest comes from body-centred cubic Li. A removed host atom joins its own pure element (hexagonal close-packed Ti; face-centred cubic Al; diamond), so energies for different sites aren't for one equilibrium. A relaxation volume is by how much the defect would swell the crystal at a fixed shape (which the bulk modulus also assumes), from the cell's pressure. The strain energy is roughly what that swelling would take off the solution energy, and hasn't been taken off.", "known_errors": "These solution energies haven't been checked against measurements. In tests, a final mesh 1.6 times as dense moved 9 solution energies by 0.03 eV on average (0.9% of their size, and 0.06 eV at most). Cells of twice the size moved 15 solution energies by 0.05 eV on average (1.4% of their size, and 0.19 eV at most). VASP in our DFT code's place moved 9 solution energies by 0.01 eV on average (0.3% of their size, and 0.03 eV at most).", "doubts": ["Some of these results are doubtful; see the notes after them."], "host": {"name": "Ti₂AlC", "structure": "layered MAX phase", "space_group": "P6_3/mmc (194)", "r²SCAN lattice constants, Å": [3.055, 3.055, 13.717], "r²SCAN bulk modulus, GPa": 147, "supercell": "128 sites, at least 12.22 Å from their images", "formation energy, eV per atom": {"r²SCAN": -0.83, "PBEsol": -0.77, "RPBE": -0.74, "optB86b-vdW": -0.77}, "r²SCAN mean Bader charges, e": {"Ti": 1.45, "Al": -0.82, "C": -2.07}}, "sites": {"on the Ti site": {"solution energy, eV": {"against pure Ti": {"r²SCAN": 3.0, "PBEsol": 3.1, "RPBE": 2.82, "optB86b-vdW": 2.94}}, "agreement": "r²SCAN, PBEsol, RPBE and optB86b-vdW put it from 2.82 to 3.10 eV, a spread of 9% of r²SCAN's value.", "in r²SCAN": {"guest's nearest atoms' distances, Å": {"C": [2.17, 2.17, 2.18]}, "guest's Bader charge, e": 0.85, "guest's Bader volume, Å³": 3.1, "guest's moment, μB": 0.0, "relaxation volume, Å³": 1.0, "those distances in the perfect crystal, Å": {"C": [2.1, 2.1, 2.1]}, "guest's distance from the site, Å": 0.01, "largest move of a host atom, Å": 0.08, "strain energy of the fixed cell, eV": 0.0, "atoms around the guest (x y z from it, Å)": "C 1.58 -0.91 1.19; C -1.58 -0.91 1.19; C 0.00 1.82 1.19; Ti 0.00 -1.73 2.26; Ti -1.50 0.87 2.26; Ti 1.50 0.86 2.26; Al 1.55 0.90 -2.31; Al -1.55 0.90 -2.31; Al 0.00 -1.80 -2.31; Ti 1.53 -2.63 0.00; Ti -1.53 -2.63 0.00; Ti -3.05 -0.01 0.00; Ti -1.51 2.65 0.00; Ti 3.05 -0.01 0.00; Ti 1.51 2.65 0.00"}}, "on the Al site": {"solution energy, eV": {"against pure Al": {"r²SCAN": 1.77, "PBEsol": 1.82, "RPBE": 1.68, "optB86b-vdW": 1.82}}, "agreement": "r²SCAN, PBEsol, RPBE and optB86b-vdW put it from 1.68 to 1.82 eV, a spread of 8% of r²SCAN's value.", "in r²SCAN": {"guest's nearest atoms' distances, Å": {"Ti": [2.91, 2.92, 2.92, 2.92, 2.92, 2.92], "Al": [3.02, 3.02, 3.02, 3.02, 3.03, 3.03]}, "guest's Bader charge, e": 0.83, "guest's Bader volume, Å³": 3.6, "guest's moment, μB": 0.13, "relaxation volume, Å³": 2.7, "those distances in the perfect crystal, Å": {"Ti": [2.89, 2.89, 2.89, 2.89, 2.89, 2.89], "Al": [3.05, 3.05, 3.05, 3.05, 3.05, 3.05]}, "guest's distance from the site, Å": 0.01, "largest move of a host atom, Å": 0.04, "strain energy of the fixed cell, eV": 0.0, "atoms around the guest (x y z from it, Å)": "Ti 0.00 1.78 -2.31; Ti 1.54 -0.90 -2.31; Ti 0.00 1.78 2.31; Ti -1.54 -0.90 -2.31; Ti 1.54 -0.90 2.31; Ti -1.54 -0.90 2.31; Al 3.02 -0.02 0.00; Al 1.50 2.62 0.00; Al -1.50 2.62 0.00; Al -3.02 -0.02 0.00; Al 1.52 -2.62 0.00; Al -1.52 -2.62 0.00"}}, "added, as an interstitial": {"solution energy, eV": {"r²SCAN": 1.12, "PBEsol": 1.11, "RPBE": 1.11, "optB86b-vdW": 1.09}, "agreement": "r²SCAN, PBEsol, RPBE and optB86b-vdW put it from 1.09 to 1.12 eV, a spread of 3% of r²SCAN's value.", "in r²SCAN": {"form": "The guest lies off the sites, 1.76 Å from the nearest.", "guest's nearest atoms' distances, Å": {"Al": [2.22, 2.23, 2.23], "Ti": [2.86, 2.86, 2.86, 2.87, 2.87, 2.87]}, "guest's Bader charge, e": 0.77, "guest's Bader volume, Å³": 2.9, "guest's moment, μB": 0.0, "relaxation volume, Å³": 8.8, "atoms around the guest (x y z from it, Å)": "Al 0.00 -2.22 0.00; Al 1.92 1.13 0.00; Al -1.92 1.12 0.00; Ti 0.00 1.77 -2.25; Ti 1.54 -0.89 -2.25; Ti -1.54 -0.89 -2.25; Ti 0.00 1.77 2.25; Ti 1.53 -0.89 2.25; Ti -1.54 -0.89 2.25; C 0.00 0.00 -3.38; C 0.00 0.00 3.39", "strain energy of the fixed cell, eV": 0.02}}}, "notes_on_the_results": {"doubts": ["The final run for the guest on the Al site fell 0.11 eV into another electronic or magnetic state, and the atoms weren't relaxed again."]}, "run_times": ["r²SCAN relaxation of the perfect supercell, in our DFT code (128 atoms): 74 s on 16 vCPUs (AMD EPYC).", "r²SCAN single points at the full cutoff, on the fine mesh with a search for lower electronic states, and on the coarse mesh, in our DFT code, 7 runs (128 to 129 atoms): 336 to 1,376 s each on 32 vCPUs (AMD EPYC, Intel Xeon).", "single points in PBEsol, RPBE, optB86b-vdW, in our DFT code, 4 runs (128 to 129 atoms): 163 to 2,126 s each on 8 vCPUs (AMD EPYC, Intel Xeon).", "relaxations of a reference crystal or molecule in each functional, in our DFT code, 10 runs (1 to 8 atoms): 4 to 49 s each on 8 vCPUs (AMD EPYC, Intel Xeon).", "a search for single sites' forms with the learned potential PET-OMat-S 1.0, which only proposes structures, 2 runs (128 atoms): 77 to 90 s each on 4 vCPUs (AMD EPYC).", "r²SCAN relaxations of one site, in our DFT code, 2 runs (128 atoms): 96 to 123 s each on 8 vCPUs (AMD EPYC, Intel Xeon).", "a search for forms and paths with the learned potential PET-OMat-S 1.0, which only proposes structures (129 atoms): 1,011 s on 8 vCPUs (AMD EPYC).", "a stretch of the search for the lowest path, which is many r²SCAN relaxations and elastic bands, in our DFT code, 3 runs (129 atoms): 617 to 2,979 s each on 16 vCPUs (AMD EPYC, Intel Xeon)."]}